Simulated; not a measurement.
{"property": "segregation of a dopant, solute or vacancy to a planar fault", "host": "Al3Sc", "host_structure": "L1₂", "fault": "superlattice intrinsic stacking fault on (1 1 1), with a shift of 1/3[-1 -1 2]", "guest": "Ni on a site of Al", "series": ["Guests on sites of Al at the superlattice intrinsic stacking fault on (1 1 1), with a shift of 1/3[-1 -1 2] in L1₂ Al3Sc"], "definition": "A segregation energy is that of the cell with the guest at a site, less that with it at the reference, 10.6 Å from the fault's middle. A negative one means that the fault binds the guest.", "method": "r²SCAN, with plane waves and PAW, in a fixed periodic cell of 120 sites, in which the faults lie 24 Å apart and the guest 10.0 Å from its images. The learned potential PET-MAD, which knows no charge, relaxed 15 starts, with the guest or its neighbours pushed off each site. r²SCAN relaxed every atom, from each ideal site, keeping each start's symmetry. The plane waves faded out smoothly about a cutoff of 480 eV, with Gaussian smearing of 0.2 eV, and energies are taken to zero width. It was relaxed on 3×3×1 k-points, and its energy is on 7×7×2. The DFT code's search for lower electronic states ran on each final structure, on the coarser mesh, and included magnetic ones. PBEsol and RPBE repeated the main sites as single points on r²SCAN's structures, at 360 and 360 eV. The structures were scaled by 0.996 for PBEsol and 1.013 for RPBE, which brings the pure host to that functional's own volume. There is no spin–orbit coupling, and no vibration or temperature. Neighbours are listed out to 3.53 Å, or to 1.22 times the nearest one's distance if that is more.", "known_errors": "These segregation energies haven't been checked against measurements. Wider or longer cells, or denser k-meshes, moved the energies of ten substitutional solutes in nonmagnetic elemental metals by 0.005 eV (5%) on average, and at most by 0.02. Larger cells weren't tried in compounds. A search with three times the starts and no symmetry changed one of 13 cases drawn at random, none of them an interstitial, by over 0.01 eV. That was Ni in TiN, by 0.06, which can leave its site in several directions. A metal's expansion is an estimate, corrected by the finer mesh's stress and a guessed stiffness, and can differ by 0.05 Å from its relaxed structure's.", "doubts": ["Some of these results are doubtful; see the notes after them."], "segregation_energy_on_the_site_nearest_the_fault's_middle_eV": {"r2SCAN": -0.254, "PBEsol": -0.21, "RPBE": -0.196}, "agreement": "The methods agree on the sign. They span 0.058, or 26% of their mean size.", "sites": [{"height_ang": 1.16, "segregation_energy_eV": {"r2SCAN": -0.254, "PBEsol": -0.21, "RPBE": -0.196}, "r2SCAN": {"without_the_guest": {"neighbours_ang": "2 Al at 2.744, 2 Al at 2.832, 2 Al at 2.854, 2 Sc at 2.891, 1 Sc at 2.910, 1 Sc at 2.919, 2 Al at 3.036", "bader_charge_e": -0.47}, "neighbours_ang": "1 Al at 2.604, 1 Al at 2.609, 2 Al at 2.713, 2 Al at 2.753, 1 Sc at 2.907, 2 Sc at 2.932, 1 Sc at 2.958, 2 Al at 2.963", "move_off_the_site_ang": 0.04, "bader_charge_e": -1.34, "segregation_on_the_coarser_mesh_eV": -0.244}}, {"height_ang": 3.5, "segregation_energy_eV": {"r2SCAN": -0.039, "PBEsol": -0.019, "RPBE": -0.021}, "r2SCAN": {"without_the_guest": {"neighbours_ang": "2 Al at 2.854, 2 Al at 2.877, 1 Sc at 2.881, 2 Al at 2.886, 3 Sc at 2.890, 2 Al at 2.903", "bader_charge_e": -0.37}, "neighbours_ang": "2 Al at 2.729, 2 Al at 2.736, 2 Al at 2.776, 2 Al at 2.811, 1 Sc at 2.895, 2 Sc at 2.932, 1 Sc at 2.959", "move_off_the_site_ang": 0.05, "bader_charge_e": -1.17, "segregation_on_the_coarser_mesh_eV": -0.04}}, {"height_ang": 5.86, "segregation_energy_eV": {"r2SCAN": -0.047}, "r2SCAN": {"without_the_guest": {"neighbours_ang": "6 Al at 2.888, 4 Sc at 2.892, 2 Al at 2.891", "bader_charge_e": -0.43}, "neighbours_ang": "1 Al at 2.755, 3 Al at 2.760, 2 Al at 2.766, 2 Al at 2.780, 1 Sc at 2.924, 2 Sc at 2.932, 1 Sc at 2.940", "move_off_the_site_ang": 0.01, "bader_charge_e": -1.18, "segregation_on_the_coarser_mesh_eV": -0.054}}, {"height_ang": 8.22, "segregation_energy_eV": {"r2SCAN": -0.026}, "r2SCAN": {"without_the_guest": {"neighbours_ang": "8 Al at 2.890, 3 Sc at 2.891, 1 Sc at 2.902", "bader_charge_e": -0.42}, "neighbours_ang": "6 Al at 2.766, 2 Al at 2.773, 1 Sc at 2.924, 3 Sc at 2.934", "move_off_the_site_ang": 0.0, "bader_charge_e": -1.17, "segregation_on_the_coarser_mesh_eV": -0.023}}, {"height_ang": 10.58, "role": "the reference", "stands_at_eV": 0.0, "r2SCAN": {"without_the_guest": {"neighbours_ang": "8 Al at 2.891, 4 Sc at 2.890", "bader_charge_e": -0.42}, "neighbours_ang": "5 Al at 2.765, 3 Al at 2.772, 1 Sc at 2.921, 2 Sc at 2.931, 1 Sc at 2.935", "move_off_the_site_ang": 0.0, "bader_charge_e": -1.17}}], "change_in_the_fault's_energy_for_each_percent_of_those_sites_mJ_per_m2": {"about": "It's an estimate for dilute guests spread at random, with no segregation. One part sums the energies on the 6 atomic planes of Al nearest the fault, and is uncertain by about 2.6, from the reference alone. The other is from the fault's own stress, as each per cent changes the lattice by −0.09%, taken as alike along all axes.", "r2SCAN": -8.0, "its_parts": {"from_the_sites": -11.3, "from_the_lattice": 3.3}}, "relaxation_volume_at_the_reference_from_the_cell's_pressure_r2SCAN_ang3": -6.1, "clean_fault_r2SCAN": {"energy_mJ_per_m2": 224, "expansion_along_the_normal_ang": -0.08, "volume_for_each_site_ang3": 17.03}, "perfect_crystal_r2SCAN": {"space_group": "Pm-3m (221)", "unstrained_cell_to_which_the_indices_refer": {"a_ang": 4.087, "b_ang": 4.087, "c_ang": 4.087, "alpha": 90.0, "beta": 90.0, "gamma": 90.0}, "bulk_modulus_at_fixed_shape_and_sites_GPa": 94}, "structures_r2SCAN": {"about": "The atoms are those nearest the guest, in Å from it, with z along the fault's normal.", "cell_ang": [[8.669, -5.005, 0.0], [0.0, 10.01, 0.0], [-2.89, -1.668, 23.551]], "at_a_height_of_1.16_ang": ["Ni 0.000 0.000 0.000", "Al -2.604 -0.016 0.021", "Al -1.286 2.270 0.021", "Al -1.306 -0.792 -2.240", "Al 0.037 1.534 -2.239", "Al 0.090 1.556 2.269", "Al -1.303 -0.853 2.272", "Sc 1.536 -0.882 -2.305", "Sc -1.366 -2.593 -0.006", "Sc 1.565 2.482 -0.006", "Sc 1.537 -0.887 2.367", "Al 1.497 -2.556 0.027", "Al 2.963 -0.015 0.026", "Al -2.724 1.578 -2.322", "Al -2.796 1.616 2.363", "Al 0.082 -3.385 2.359", "Al 2.974 1.622 2.359", "Al 0.171 -3.431 -2.314", "Al 3.060 1.573 -2.314", "Al 0.091 -0.045 -4.633", "Sc -4.216 2.436 -0.001", "Sc -1.348 4.106 -2.266", "Sc -4.229 -0.879 2.332", "Sc -1.353 4.103 2.332", "Sc -1.344 0.780 4.697", "Al -2.784 -3.383 2.361", "Al 0.177 -5.005 0.027", "Al 0.087 -1.722 4.705", "Al 1.538 0.790 4.704", "Al 1.545 4.208 -2.314"], "at_the_reference": ["Ni 0.000 0.000 0.000", "Al 0.000 -1.596 -2.254", "Al 1.385 0.801 -2.255", "Al -1.380 -0.800 2.259", "Al 0.005 1.599 2.257", "Al -2.766 0.004 0.003", "Al 2.770 -0.001 0.003", "Al 1.389 -2.399 0.004", "Al -1.385 2.402 0.001", "Sc -1.462 0.847 -2.382", "Sc -1.464 -2.538 0.002", "Sc 1.467 -0.845 2.392", "Sc 1.469 2.541 0.001", "Al -2.890 -1.665 -2.351", "Al 0.004 -3.336 2.355", "Al -0.001 3.340 -2.351", "Al 2.892 1.668 2.355", "Al 2.892 -1.668 -2.356", "Al -2.890 1.671 2.359", "Sc -1.430 0.829 4.699", "Sc 1.443 -4.155 -2.343", "Sc 4.320 0.830 -2.343", "Sc -4.317 -0.829 2.352", "Sc -1.439 4.157 2.352", "Al -1.447 -0.833 -4.703", "Al -0.001 1.672 -4.703", "Sc 1.434 -0.827 -4.710", "Al -2.876 -3.333 2.361", "Al 0.002 -1.672 4.710", "Al 2.882 3.336 -2.357"]}, "notes_on_the_results": {"doubts": ["The two farthest sites differ by 0.026 eV, or 10% of the largest energy near the fault, so the reference is that uncertain."]}, "run_times": ["r²SCAN relaxation of the perfect crystal, in the DFT code (4 atoms): 14 s on 8 vCPUs (AMD EPYC).", "a search of a boundary's structures on the learned potential PET-MAD (40 atoms): 38 s on 16 vCPUs (Intel Xeon).", "r²SCAN relaxation of a fault, with single points of it and of the perfect crystal, in the DFT code (40 atoms): 290 s on 16 vCPUs (AMD EPYC).", "a search of a guest's sites and forms on the learned potential PET-MAD (120 atoms): 37 s on 16 vCPUs (AMD EPYC).", "r²SCAN runs of the wide cell without a guest, in the DFT code, 2 runs (120 atoms): 127 to 267 s each on 16 vCPUs (AMD EPYC, Intel Xeon).", "r²SCAN relaxation and single point of a guest at one site, in the DFT code, 5 runs (120 atoms): 518 to 1,794 s each on 16 vCPUs (AMD EPYC, Intel Xeon).", "PBEsol search for the perfect crystal's volume, in the DFT code (4 atoms): 5 s on 8 vCPUs (AMD EPYC).", "PBEsol single points on r²SCAN's structures, in the DFT code, 3 runs (120 atoms): 294 to 694 s each on 16 vCPUs (AMD EPYC, Intel Xeon).", "RPBE search for the perfect crystal's volume, in the DFT code (4 atoms): 6 s on 8 vCPUs (AMD EPYC).", "RPBE single points on r²SCAN's structures, in the DFT code, 3 runs (120 atoms): 321 to 781 s each on 16 vCPUs (AMD EPYC, Intel Xeon, Intel Xeon 6975P-C)."]}